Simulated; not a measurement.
{"material": "F-43m InSb(110) on Pnnm PtO₂(110)", "family": "junctions of semiconductors and insulators", "design": {"substrate": "PtO2", "film": "InSb", "fit": 1}, "method": "One abrupt interface between two stoichiometric slabs in vacuum, at 0 K, with the film strained to the substrate. Indices are on the axes of each space group's standard setting. Each crystal was relaxed beforehand in r²SCAN+rVV10 in VASP. The learned potential PET-MAD ranked its faces and endings, and with D3 chose the arrangement, and but for magnetic metals and some other magnets set the film's thinning and inner displacements and each slab's far face, which DFT holds as they are. r²SCAN+rVV10 in our DFT code (PAW, 480 eV, dipole correction) relaxed up to 6 Å on each side of the interface, and the same atoms of each slab alone, for up to three pairs of endings. The values are those of the pair with the highest work of separation less the cost of its two cuts, which is the potential's less what the bare slabs gain in DFT. Band edges are those of the unstrained bulk crystals in HSE06, plus any spin–orbit shift from r²SCAN in VASP, lined up by the atoms' potentials in each slab's middle, and followed to the interface along any field there.", "check_against_measurements": {"summary": "The valence offsets were compared with published measurements on 103 pairs, whatever face was measured, and the conduction offsets on 40, many of them derived from measured gaps. They were 0.91 and 0.93 eV off (root mean square). Half of the valence offsets were within 0.38 eV, but 19 missed by over 1 eV, and the worst by 3.9 eV. Sorted afterwards, those with a face that is said to be made neutral by a partly filled plane, or with a warning of a field, did no better than predicting no change, and those with a gap of over 6 eV were about 1.2 eV off. The work and the dipole are unchecked. About a fifth of the library was added after this comparison: most of its magnets, ordered alloys and semimetals, every crystal of over 24 atoms, and those with Pr, Nd or a noble gas.", "properties": {"valence offset": {"bar": "missed, with a mean error in a change of 0.92 eV, against a bar of 0.35 and 1.76 for predicting no change", "least_change_taken_as_resolved": "0.95 eV"}, "conduction offset": {"bar": "missed, with a mean error in a change of 0.70 eV, against a bar of 0.35 and 1.42 for predicting no change", "least_change_taken_as_resolved": "0.95 eV"}}}, "known_limit": "Our DFT code often warns that a k-mesh, which is shifted off Γ, lacks the crystal's symmetry. For 107 bulk crystals with that warning, the HSE06 gaps were within 0.1 eV of VASP's. Its effect on the slabs is untested.", "warnings": ["Nothing tests how far the two crystals would react in time, or whether this interface could be grown. Other faces, endings or oxygen contents can give very different values."], "caution": "Some of these results are doubtful; see the notes after them.", "substrate": {"formula": "PtO2", "space_group": "Pnnm", "lattice_lengths_A": [4.501, 4.525, 3.154], "face": "(110)", "cells_in_the_ending": 1, "outer_planes_before_relaxing": "O, O at 0.9 Å, Pt₂ at 1.2 Å, O at 1.5 Å", "on_the_relaxed_bare_face": "each element's outermost atom lies at a depth of 0.0 Å for O and 1.2 Å for Pt", "hse06_gap_eV": 2.11, "r2scan_rvv10_gap_without_spin_orbit_coupling_eV": 0.87, "spin_orbit_coupling_included": true, "bare_ionisation_energy_eV": 8.43, "bare_electron_affinity_eV": 6.32}, "film": {"formula": "InSb", "space_group": "F-43m", "lattice_lengths_A": [6.528, 6.528, 6.528], "face": "(110)", "cells_in_the_ending": 1, "outer_planes_before_relaxing": "InSb, InSb at 2.3 Å", "on_the_relaxed_bare_face": "each element's outermost atom lies at a depth of 0.0 Å for Sb and 0.8 Å for In", "note": "The lattice lengths are the unstrained crystal's, and the bare levels the strained film's.", "hse06_gap_eV": 0.09, "r2scan_rvv10_gap_without_spin_orbit_coupling_eV": 0.09, "spin_orbit_coupling_included": true, "bare_ionisation_energy_eV": 4.61, "bare_electron_affinity_eV": 4.52}, "fit": "2 cells of InSb(110) on 3 of PtO₂(110), with [001] along [1-10], in 60.4 Å² and 166 atoms; the film is strained by +2.5% and −2.2% in the plane and +0.4% along its normal", "values": {"valence_offset_eV": 1.12, "conduction_offset_eV": -0.91, "work_of_separation_J_per_m2": 1.99, "shortest_distance_across_A": 2.12, "interface_dipole_eV": -2.7, "alignment": "straddling (type I), with the lower conduction edge in InSb and the higher valence edge in InSb"}, "standard_errors": {}, "definitions": {"valence_offset_eV": "The film's valence edge less the substrate's.", "conduction_offset_eV": "The film's conduction edge less the substrate's.", "work_of_separation_J_per_m2": "The energy to part the interface into two relaxed slabs, with the film still strained.", "shortest_distance_across_A": "The shortest distance between an atom of the substrate and one of the film.", "interface_dipole_eV": "How far joining raises the film's levels against the substrate's, from where a common vacuum level puts them."}, "search": ["the learned potential PET-MAD, with D3's dispersion, relaxed 32 placings, and has a work of separation of 1.83 J/m² for this one", "PtO₂ ends, before relaxing and in one cell of its face, in O, O at 0.9 Å, Pt₂ at 1.2 Å, O at 1.5 Å", "InSb ends, before relaxing and in one cell of its face, in InSb, InSb at 2.3 Å"], "other_endings": [], "bonding": "shortest distance across 2.12 Å (In–O, the film's atom first); contacts within 1.17 times their covalent radii and 0.7 Å of both atoms' shortest: In–O 5.0 per nm² at 2.12–2.30 Å, Sb–Pt 3.3 per nm² at 2.60–2.61 Å, In–Pt 1.7 per nm² at 2.79 Å", "structure": {"cell_A": [[0.0, 6.383, 0.0], [-9.463, 0.0, 0.0], [0.0, 0.0, 57.6]], "symbols": "O O Pt Pt O O O O Pt Pt O O O O Pt Pt O O O O Pt Pt O O O O Pt Pt O O O O Pt Pt O O O O Pt Pt O O O O Pt Pt O O O O Pt Pt O O O O Pt Pt O O O O Pt Pt O O O O Pt Pt O O O O Pt Pt O O O O Pt Pt O O O O Pt Pt O O O O Pt Pt O O O O Pt Pt O O O O Pt Pt O O O O Pt Pt O O O O Pt Pt O O O O Pt Pt O O In Sb In Sb In Sb In Sb In Sb In Sb In Sb In Sb In Sb In Sb In Sb In Sb In Sb In Sb In Sb In Sb In Sb In Sb In Sb In Sb", "substrate_atoms": 126, "positions_from_the_learned_potential_A": [[-6.31, 3.17, 6.79], [-4.73, 5.24, 7.71], [-6.31, 0.07, 7.99], [-4.73, 3.27, 7.99], [-4.73, 1.29, 8.0], [-6.31, 3.43, 9.25], [-6.31, 6.04, 9.98], [-4.73, 1.91, 10.88], [-6.31, 3.13, 11.2], [-4.73, 6.32, 11.2], [-4.73, 4.34, 11.51], [-6.31, 0.24, 12.41], [-6.31, 2.8, 13.18], [-4.73, 5.1, 14.07], [-6.31, 6.32, 14.39], [-4.73, 3.12, 14.39], [-4.73, 1.15, 14.71], [-6.31, 3.45, 15.6], [-6.31, 6.01, 16.37], [-4.73, 1.93, 17.26], [-6.31, 3.14, 17.58], [-4.73, 6.33, 17.58], [-4.73, 4.35, 17.9], [-6.31, 0.28, 18.79], [-6.31, 2.83, 19.56], [-4.73, 5.14, 20.46], [-6.31, 6.35, 20.78], [-4.73, 3.16, 20.78], [-4.73, 1.18, 21.09], [-6.31, 3.48, 21.99], [-6.31, 6.04, 22.76], [-4.73, 1.95, 23.67], [-6.31, 3.16, 23.97], [-4.73, 6.35, 23.96], [-4.73, 4.38, 24.29], [-6.3, 0.24, 25.16], [-6.3, 2.82, 25.95], [-4.68, 5.06, 26.98], [-6.28, 6.26, 27.26], [-4.73, 3.07, 27.19], [-4.72, 1.11, 27.63], [-6.33, 3.3, 28.47], [-3.16, 3.17, 6.79], [-1.58, 5.24, 7.71], [-3.16, 0.07, 7.99], [-1.58, 3.27, 7.99], [-1.58, 1.29, 8.0], [-3.16, 3.43, 9.25], [-3.15, 6.04, 9.98], [-1.58, 1.91, 10.88], [-3.16, 3.13, 11.2], [-1.58, 6.32, 11.2], [-1.58, 4.34, 11.51], [-3.15, 0.24, 12.41], [-3.15, 2.8, 13.18], [-1.58, 5.1, 14.07], [-3.15, 6.32, 14.39], [-1.58, 3.12, 14.39], [-1.58, 1.15, 14.71], [-3.15, 3.45, 15.6], [-3.15, 6.01, 16.37], [-1.58, 1.93, 17.26], [-3.15, 3.14, 17.58], [-1.58, 6.33, 17.58], [-1.58, 4.35, 17.9], [-3.15, 0.28, 18.79], [-3.15, 2.83, 19.56], [-1.58, 5.14, 20.46], [-3.15, 6.35, 20.78], [-1.58, 3.16, 20.78], [-1.58, 1.18, 21.09], [-3.15, 3.48, 21.99], [-3.15, 6.04, 22.76], [-1.58, 1.94, 23.67], [-3.16, 3.16, 23.98], [-1.58, 6.35, 23.96], [-1.58, 4.38, 24.28], [-3.16, 0.2, 25.18], [-3.15, 2.81, 25.96], [-1.55, 5.07, 26.94], [-3.1, 6.29, 27.29], [-1.57, 3.09, 27.18], [-1.52, 1.13, 27.57], [-3.18, 3.14, 28.46], [-0.0, 3.17, 6.79], [-7.89, 5.24, 7.71], [-0.0, 0.07, 7.99], [-7.89, 3.27, 7.99], [-7.89, 1.29, 8.0], [-0.0, 3.43, 9.25], [-9.46, 6.04, 9.98], [-7.89, 1.91, 10.88], [-0.0, 3.13, 11.2], [-7.89, 6.32, 11.2], [-7.89, 4.34, 11.51], [0.0, 0.24, 12.41], [0.0, 2.8, 13.18], [-7.89, 5.1, 14.07], [0.0, 6.32, 14.39], [-7.89, 3.12, 14.39], [-7.89, 1.15, 14.71], [0.0, 3.45, 15.6], [0.0, 6.01, 16.37], [-7.89, 1.93, 17.26], [0.0, 3.14, 17.58], [-7.89, 6.33, 17.58], [-7.89, 4.35, 17.9], [0.0, 0.28, 18.79], [0.0, 2.83, 19.56], [-7.89, 5.14, 20.46], [0.0, 6.35, 20.78], [-7.89, 3.16, 20.78], [-7.89, 1.18, 21.09], [0.0, 3.48, 21.99], [0.0, 6.04, 22.76], [-7.88, 1.95, 23.67], [-0.0, 3.16, 23.97], [-7.89, 6.36, 23.95], [-7.89, 4.38, 24.27], [-9.46, 0.24, 25.14], [-0.0, 2.81, 25.94], [-7.87, 5.04, 26.91], [-9.42, 6.27, 27.25], [-7.88, 3.06, 27.17], [-7.86, 1.1, 27.62], [-9.45, 3.19, 28.43], [-2.12, 1.65, 50.01], [-9.22, 2.97, 50.81], [-9.21, 4.32, 48.29], [-2.11, 5.9, 48.2], [-2.12, 1.18, 45.92], [-9.22, 2.76, 45.92], [-9.22, 4.38, 43.6], [-2.12, 5.95, 43.6], [-2.12, 1.18, 41.28], [-9.22, 2.76, 41.28], [-9.22, 4.38, 38.97], [-2.12, 5.95, 38.97], [-2.12, 1.18, 36.65], [-9.22, 2.76, 36.65], [-9.22, 4.38, 34.33], [-2.12, 5.95, 34.33], [-2.05, 1.43, 32.19], [-9.15, 2.93, 31.91], [-9.33, 4.88, 29.7], [-2.33, 6.27, 29.84], [-6.86, 1.65, 50.01], [-4.49, 2.97, 50.81], [-4.48, 4.32, 48.29], [-6.85, 5.9, 48.2], [-6.85, 1.18, 45.92], [-4.49, 2.76, 45.92], [-4.49, 4.38, 43.6], [-6.85, 5.95, 43.6], [-6.85, 1.18, 41.28], [-4.49, 2.76, 41.28], [-4.49, 4.38, 38.97], [-6.85, 5.95, 38.97], [-6.85, 1.18, 36.65], [-4.49, 2.76, 36.65], [-4.49, 4.38, 34.33], [-6.85, 5.95, 34.33], [-7.05, 0.92, 31.78], [-4.65, 2.46, 32.31], [-3.85, 4.06, 30.25], [-6.44, 5.25, 29.6]], "relaxed_positions_A": [[-6.31, 3.17, 6.79], [-4.73, 5.24, 7.71], [-6.31, 0.07, 7.99], [-4.73, 3.27, 7.99], [-4.73, 1.29, 8.0], [-6.31, 3.43, 9.25], [-6.31, 6.04, 9.98], [-4.73, 1.91, 10.88], [-6.31, 3.13, 11.2], [-4.73, 6.32, 11.2], [-4.73, 4.34, 11.51], [-6.31, 0.24, 12.41], [-6.31, 2.8, 13.18], [-4.73, 5.1, 14.07], [-6.31, 6.32, 14.39], [-4.73, 3.12, 14.39], [-4.73, 1.15, 14.71], [-6.31, 3.45, 15.6], [-6.31, 6.01, 16.37], [-4.73, 1.93, 17.26], [-6.31, 3.14, 17.58], [-4.73, 6.33, 17.58], [-4.73, 4.35, 17.9], [-6.31, 0.28, 18.79], [-6.31, 2.83, 19.56], [-4.73, 5.14, 20.46], [-6.31, 6.35, 20.78], [-4.73, 3.16, 20.78], [-4.73, 1.18, 21.09], [-6.31, 3.48, 21.99], [-6.31, 6.04, 22.76], [-4.73, 1.95, 23.66], [-6.3, 3.16, 23.96], [-4.73, 6.35, 23.96], [-4.73, 4.37, 24.29], [-6.29, 0.23, 25.16], [-6.31, 2.82, 25.93], [-4.71, 5.11, 26.95], [-6.3, 6.32, 27.26], [-4.71, 3.1, 27.11], [-4.71, 1.15, 27.58], [-6.21, 3.24, 28.43], [-3.16, 3.17, 6.79], [-1.58, 5.24, 7.71], [-3.16, 0.07, 7.99], [-1.58, 3.27, 7.99], [-1.58, 1.29, 8.0], [-3.16, 3.43, 9.25], [-3.15, 6.04, 9.98], [-1.58, 1.91, 10.88], [-3.16, 3.13, 11.2], [-1.58, 6.32, 11.2], [-1.58, 4.34, 11.51], [-3.15, 0.24, 12.41], [-3.15, 2.8, 13.18], [-1.58, 5.1, 14.07], [-3.15, 6.32, 14.39], [-1.58, 3.12, 14.39], [-1.58, 1.15, 14.71], [-3.15, 3.45, 15.6], [-3.15, 6.01, 16.37], [-1.58, 1.93, 17.26], [-3.15, 3.14, 17.58], [-1.58, 6.33, 17.58], [-1.58, 4.35, 17.9], [-3.15, 0.28, 18.79], [-3.15, 2.83, 19.56], [-1.58, 5.14, 20.46], [-3.15, 6.35, 20.78], [-1.58, 3.16, 20.78], [-1.58, 1.18, 21.09], [-3.15, 3.48, 21.99], [-3.15, 6.04, 22.76], [-1.57, 1.95, 23.65], [-3.14, 3.16, 23.96], [-1.58, 6.35, 23.96], [-1.57, 4.37, 24.27], [-3.16, 0.23, 25.16], [-3.11, 2.82, 25.93], [-1.55, 5.11, 26.86], [-3.11, 6.33, 27.27], [-1.56, 3.14, 27.17], [-1.52, 1.17, 27.55], [-3.2, 3.23, 28.43], [-0.0, 3.17, 6.79], [-7.89, 5.24, 7.71], [-0.0, 0.07, 7.99], [-7.89, 3.27, 7.99], [-7.89, 1.29, 8.0], [-0.0, 3.43, 9.25], [-9.46, 6.04, 9.98], [-7.89, 1.91, 10.88], [-0.0, 3.13, 11.2], [-7.89, 6.32, 11.2], [-7.89, 4.34, 11.51], [0.0, 0.24, 12.41], [0.0, 2.8, 13.18], [-7.89, 5.1, 14.07], [0.0, 6.32, 14.39], [-7.89, 3.12, 14.39], [-7.89, 1.15, 14.71], [0.0, 3.45, 15.6], [0.0, 6.01, 16.37], [-7.89, 1.93, 17.26], [0.0, 3.14, 17.58], [-7.89, 6.33, 17.58], [-7.89, 4.35, 17.9], [0.0, 0.28, 18.79], [0.0, 2.83, 19.56], [-7.89, 5.14, 20.46], [0.0, 6.35, 20.78], [-7.89, 3.16, 20.78], [-7.89, 1.18, 21.09], [0.0, 3.48, 21.99], [0.0, 6.04, 22.76], [-7.88, 1.95, 23.65], [0.01, 3.16, 23.97], [-7.88, 6.35, 23.96], [-7.88, 4.37, 24.27], [-9.46, 0.28, 25.13], [0.02, 2.86, 25.96], [-7.86, 5.11, 26.86], [-9.44, 6.33, 27.19], [-7.85, 3.13, 27.18], [-7.89, 1.17, 27.56], [-9.44, 3.25, 28.44], [-2.23, 1.91, 49.96], [-9.33, 3.24, 50.75], [-9.32, 4.58, 48.24], [-2.22, 6.16, 48.15], [-2.23, 1.44, 45.86], [-9.33, 3.02, 45.86], [-9.33, 4.64, 43.55], [-2.23, 6.21, 43.55], [-2.23, 1.44, 41.23], [-9.33, 3.02, 41.23], [-9.33, 4.64, 38.91], [-2.23, 6.21, 38.91], [-2.23, 1.44, 36.6], [-9.33, 3.02, 36.59], [-9.33, 4.64, 34.28], [-2.23, 6.21, 34.28], [-2.09, 1.43, 31.9], [-9.31, 3.16, 31.88], [-9.4, 5.0, 29.64], [-2.64, 5.99, 29.82], [-6.97, 1.91, 49.96], [-4.6, 3.24, 50.75], [-4.59, 4.58, 48.24], [-6.96, 6.16, 48.15], [-6.96, 1.44, 45.86], [-4.59, 3.02, 45.86], [-4.59, 4.64, 43.55], [-6.96, 6.21, 43.55], [-6.96, 1.44, 41.23], [-4.59, 3.02, 41.23], [-4.59, 4.64, 38.91], [-6.96, 6.21, 38.91], [-6.96, 1.44, 36.6], [-4.59, 3.02, 36.59], [-4.59, 4.64, 34.28], [-6.96, 6.21, 34.28], [-7.07, 1.42, 31.89], [-4.59, 2.65, 32.32], [-4.65, 3.99, 29.95], [-6.69, 5.94, 29.81]], "largest_force_eV_per_A": 0.052}, "notes_on_the_results": {"warnings": ["The slab of PtO₂ carries a field, by which its levels are put 0.16 eV higher at the interface than in its middle. The values are less sure for that.", "Alone, the slab of PtO₂ has states deep in its gap, as a face that isn't fully reconstructed does. Its bare levels, the dipole and the work may therefore be far from a real surface's, and so may the line-up where the crystals hardly bond.", "r²SCAN inverts InSb's bands, at least with spin–orbit coupling, so its shifts are those of its p and s levels at Γ, which were told apart once beforehand. Its edges are less sure for that.", "The joined cell has next to no gap in r²SCAN, so the offsets depend on how the states there are filled."]}, "run_times": ["structure search with the learned potential PET-MAD and D3 (166 atoms): 665 s on 16 vCPUs (AMD EPYC).", "r²SCAN+rVV10 potentials and edges of a bulk crystal in our DFT code, 2 runs (2 to 6 atoms): 5 s each on 16 vCPUs (AMD EPYC).", "HSE06 band edges of a bulk crystal in our DFT code, 2 runs (2 to 6 atoms): 6 s each on 16 vCPUs (AMD EPYC).", "r²SCAN+rVV10 relaxation of a slab in our DFT code, 3 runs (40 to 166 atoms): 88 to 807 s each on 16 vCPUs (AMD EPYC, Intel Xeon).", "r²SCAN+rVV10 single point of a slab in our DFT code, 3 runs (40 to 166 atoms): 25 to 210 s each on 16 vCPUs (Intel Xeon)."]}